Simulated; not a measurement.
{"formula": "NaInAs", "space_group": "C2/m", "property": "band gap", "method": {"name": "HSE06, without phonons or spin–orbit coupling, but for the values that name the coupling", "program": "dft", "known_error": "In our tests on 27 semiconductors to which it gave under 1 eV, HSE06 missed the measured gap by 0.2 eV on average."}, "notes": ["HSE06's band edges were sought on its k-mesh, at points where the ground state's bands lie at or near their edges, and where its own levels pointed to a narrower gap. So a place that symmetry doesn't fix is usually taken from those bands, and is only rough.", "Coordinates of k are in the reciprocal axes of the conventional cell."], "structure": {"cell": {"a": 10.338, "b": 4.206, "c": 7.444, "beta": 101.14}, "sites": [["Na", "4i", 0.1237, 0, 0.3399], ["In", "4i", 0.3796, 0, 0.0598], ["As", "4i", 0.1789, 0, 0.7451]], "relaxed_in": "r²SCAN+rVV10", "starting_structure": "a guess, made by putting other elements into another crystal's structure, and relaxing or resizing it with learned potentials"}, "values": {"band_gap_eV": 0.74, "gap_type": "indirect", "valence_top_at": "zone-boundary point k = (1, 0, 0)", "conduction_bottom_at": "near k = (0.55, 0, −0.16)", "least_direct_gap_eV": 0.93, "least_direct_gap_at": "near k = (0.6, 0, −0.15)", "band_gap_with_spin_orbit_eV": 0.73}, "ground_state": {"method": "r²SCAN+rVV10", "program": "dft", "energy_above_hull_meV_per_atom": 0, "band_gap_eV": 0.55, "magnetic_order": "none"}, "notes_on_the_results": {"notes": ["The gap with spin–orbit coupling is HSE06's, less the 0.01 eV that the coupling takes from the gap in r²SCAN on this structure."]}, "run_times": {"this_property": ["HSE06 single point with band energies (6 atoms, 98 k-points, bands at 6 k-points): 18 s on 16 vCPUs (Intel Xeon).", "r²SCAN single point, 2 runs (6 atoms): 6 s (60 k-points) and 15 s (240 k-points) on 4 vCPUs (Intel Xeon).", "r²SCAN single point with band energies (6 atoms, 162 k-points, bands at 235 k-points): 7 s on 16 vCPUs (Intel Xeon).", "r²SCAN single point with band energies, 4 runs (6 atoms, 162 k-points): from 8 s to 12 s (both of those: bands at 11 k-points) on 4 vCPUs (Intel Xeon), summing to 38 s.", "r²SCAN+SOC single point with band energies (6 atoms, 98 k-points, with a search for the band edges over many further k-points): 14 s on 16 vCPUs (Intel Xeon).", "Together these used 14 vCPU-minutes.", "Of these, the runs added for a study of the band edges with spin–orbit coupling (methods run: r²SCAN, r²SCAN+SOC) used 9.5 vCPU-minutes.", "A calculation may also rest on runs that weren't added for it."]}}